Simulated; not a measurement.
{"material": "I4₁/amd TiO₂(112) on P4₂/nmc HfO₂(100)", "family": "junctions of semiconductors and insulators", "design": {"substrate": "HfO2 P4_2/nmc", "film": "TiO2 I4_1/amd", "fit": 1}, "method": "One abrupt interface between two stoichiometric slabs in vacuum, at 0 K, with the film strained to the substrate. Indices are on the axes of each space group's standard setting. Each crystal was relaxed beforehand in r²SCAN+rVV10 in VASP. The learned potential PET-MAD ranked its faces and endings, and with D3 chose the arrangement, and but for magnetic metals and some other magnets set the film's thinning and inner displacements and each slab's far face, which DFT holds as they are. r²SCAN+rVV10 in our DFT code (PAW, 480 eV, dipole correction) relaxed up to 6 Å on each side of the interface, and the same atoms of each slab alone, for up to three pairs of endings. The values are those of the pair with the highest work of separation less the cost of its two cuts, which is the potential's less what the bare slabs gain in DFT. Band edges are those of the unstrained bulk crystals in HSE06, plus any spin–orbit shift from r²SCAN in VASP, lined up by the atoms' potentials in each slab's middle, and followed to the interface along any field there.", "check_against_measurements": {"summary": "The valence offsets were compared with published measurements on 103 pairs, whatever face was measured, and the conduction offsets on 40, many of them derived from measured gaps. They were 0.91 and 0.93 eV off (root mean square). Half of the valence offsets were within 0.38 eV, but 19 missed by over 1 eV, and the worst by 3.9 eV. Sorted afterwards, those with a face that is said to be made neutral by a partly filled plane, or with a warning of a field, did no better than predicting no change, and those with a gap of over 6 eV were about 1.2 eV off. The work and the dipole are unchecked. About a fifth of the library was added after this comparison: most of its magnets, ordered alloys and semimetals, every crystal of over 24 atoms, and those with Pr, Nd or a noble gas.", "properties": {"valence offset": {"bar": "missed, with a mean error in a change of 0.92 eV, against a bar of 0.35 and 1.76 for predicting no change", "least_change_taken_as_resolved": "0.95 eV"}, "conduction offset": {"bar": "missed, with a mean error in a change of 0.70 eV, against a bar of 0.35 and 1.42 for predicting no change", "least_change_taken_as_resolved": "0.95 eV"}}}, "known_limit": "Our DFT code often warns that a k-mesh, which is shifted off Γ, lacks the crystal's symmetry. For 107 bulk crystals with that warning, the HSE06 gaps were within 0.1 eV of VASP's. Its effect on the slabs is untested.", "warnings": ["Nothing tests how far the two crystals would react in time, or whether this interface could be grown. Other faces, endings or oxygen contents can give very different values."], "caution": "Some of these results are doubtful; see the notes after them.", "substrate": {"formula": "HfO2", "space_group": "P4_2/nmc", "lattice_lengths_A": [3.564, 3.564, 5.152], "face": "(100)", "cells_in_the_ending": 1, "outer_planes_before_relaxing": "HfO₂, HfO₂ at 1.8 Å", "on_the_relaxed_bare_face": "each element's outermost atom lies at a depth of 0.0 Å for O and 0.3 Å for Hf", "hse06_gap_eV": 6.3, "r2scan_rvv10_gap_without_spin_orbit_coupling_eV": 5.16, "spin_orbit_coupling_included": true, "bare_ionisation_energy_eV": 7.18, "bare_electron_affinity_eV": 0.88}, "film": {"formula": "TiO2", "space_group": "I4_1/amd", "lattice_lengths_A": [3.785, 3.785, 9.516], "face": "(112)", "cells_in_the_ending": 1, "outer_planes_before_relaxing": "O₂, Ti₂ at 1.0 Å, O₂ at 1.9 Å, O₂ at 2.3 Å", "on_the_relaxed_bare_face": "each element's outermost atom lies at a depth of 0.0 Å for O and 1.0 Å for Ti", "note": "The lattice lengths are the unstrained crystal's, and the bare levels the strained film's.", "hse06_gap_eV": 3.59, "r2scan_rvv10_gap_without_spin_orbit_coupling_eV": 2.48, "spin_orbit_coupling_included": false, "bare_ionisation_energy_eV": 8.72, "bare_electron_affinity_eV": 5.13}, "fit": "2 cells of TiO₂(112) on 3 of HfO₂(100), with [1-10] along [001], in 55.1 Å² and 195 atoms; the film is strained by −2.1% and −3.8% in the plane and +3.6% along its normal", "values": {"valence_offset_eV": -0.6, "conduction_offset_eV": -3.31, "work_of_separation_J_per_m2": 1.29, "shortest_distance_across_A": 1.73, "interface_dipole_eV": 0.94, "alignment": "staggered (type II), with the lower conduction edge in TiO₂ and the higher valence edge in HfO₂"}, "standard_errors": {}, "definitions": {"valence_offset_eV": "The film's valence edge less the substrate's.", "conduction_offset_eV": "The film's conduction edge less the substrate's.", "work_of_separation_J_per_m2": "The energy to part the interface into two relaxed slabs, with the film still strained.", "shortest_distance_across_A": "The shortest distance between an atom of the substrate and one of the film.", "interface_dipole_eV": "How far joining raises the film's levels against the substrate's, from where a common vacuum level puts them."}, "search": ["the learned potential PET-MAD, with D3's dispersion, relaxed 32 placings, and has a work of separation of 0.87 J/m² for this one", "HfO₂ ends, before relaxing and in one cell of its face, in HfO₂, HfO₂ at 1.8 Å", "TiO₂ ends, before relaxing and in one cell of its face, in O₂, Ti₂ at 1.0 Å, O₂ at 1.9 Å, O₂ at 2.3 Å"], "other_endings": [], "bonding": "shortest distance across 1.73 Å (Ti–O, the film's atom first); contacts within 1.17 times their covalent radii and 0.7 Å of both atoms' shortest: Ti–O 1.8 per nm² at 1.73 Å, O–Hf 7.3 per nm² at 2.09–2.81 Å", "structure": {"cell_A": [[0.0, 5.152, 0.0], [-10.693, 0.0, 0.0], [0.0, 0.0, 53.76]], "symbols": "Hf O O Hf O O Hf O O Hf O O Hf O O Hf O O Hf O O Hf O O Hf O O Hf O O Hf O O Hf O O Hf O O Hf O O Hf O O Hf O O Hf O O Hf O O Hf O O Hf O O Hf O O Hf O O Hf O O Hf O O Hf O O Hf O O Hf O O Hf O O Hf O O Hf O O Hf O O Hf O O Hf O O O O Ti Ti O O O O Ti Ti O O O O Ti Ti O O O O Ti Ti O O O O Ti Ti O O O O Ti Ti O O O O Ti Ti O O O O Ti Ti O O O O Ti Ti O O O O Ti Ti O O O O Ti Ti O O O O Ti Ti O O O O Ti Ti O O O O Ti Ti O O O O Ti Ti O O O O Ti Ti O O", "substrate_atoms": 99, "positions_from_the_learned_potential_A": [[-7.13, 2.05, 7.78], [-5.35, 0.91, 7.44], [-5.35, 3.34, 7.51], [-5.35, 4.68, 9.05], [-7.13, 0.69, 9.29], [-7.13, 3.31, 9.34], [-7.13, 2.52, 11.27], [-5.35, 1.57, 11.26], [-5.35, 4.14, 11.11], [-5.35, 0.0, 12.95], [-7.13, 1.04, 12.95], [-7.13, 3.61, 12.95], [-7.13, 2.58, 14.73], [-5.35, 1.54, 14.73], [-5.35, 4.11, 14.73], [-5.35, 0.0, 16.51], [-7.13, 1.04, 16.51], [-7.13, 3.61, 16.51], [-7.13, 2.58, 18.29], [-5.35, 1.54, 18.29], [-5.35, 4.11, 18.29], [-5.35, 0.0, 20.08], [-7.13, 1.04, 20.08], [-7.13, 3.61, 20.08], [-7.12, 2.56, 21.79], [-5.35, 1.6, 21.75], [-5.33, 4.18, 21.91], [-5.35, 4.83, 23.94], [-7.12, 0.83, 23.76], [-7.14, 3.43, 23.65], [-7.15, 2.19, 25.31], [-5.31, 1.03, 25.65], [-5.38, 3.47, 25.4], [-3.56, 2.05, 7.78], [-1.78, 0.91, 7.44], [-1.78, 3.34, 7.51], [-1.78, 4.68, 9.05], [-3.56, 0.69, 9.29], [-3.57, 3.31, 9.34], [-3.56, 2.52, 11.27], [-1.78, 1.57, 11.26], [-1.78, 4.14, 11.11], [-1.78, 0.0, 12.95], [-3.56, 1.04, 12.95], [-3.56, 3.61, 12.95], [-3.56, 2.58, 14.73], [-1.78, 1.54, 14.73], [-1.78, 4.11, 14.73], [-1.78, 0.0, 16.51], [-3.56, 1.04, 16.51], [-3.56, 3.61, 16.51], [-3.56, 2.58, 18.29], [-1.78, 1.54, 18.29], [-1.78, 4.11, 18.29], [-1.78, 0.0, 20.08], [-3.56, 1.04, 20.08], [-3.56, 3.61, 20.08], [-3.56, 2.56, 21.8], [-1.79, 1.59, 21.74], [-1.8, 4.16, 21.88], [-1.78, 4.83, 23.91], [-3.6, 0.85, 23.71], [-3.52, 3.45, 23.68], [-3.55, 2.2, 25.3], [-1.73, 1.12, 25.37], [-1.8, 3.61, 25.57], [-0.0, 2.05, 7.78], [-8.91, 0.91, 7.44], [-8.91, 3.34, 7.51], [-8.91, 4.68, 9.05], [-10.69, 0.69, 9.29], [-0.0, 3.31, 9.34], [-10.69, 2.52, 11.27], [-8.91, 1.57, 11.26], [-8.91, 4.14, 11.11], [-8.91, 0.0, 12.95], [0.0, 1.04, 12.95], [0.0, 3.61, 12.95], [0.0, 2.58, 14.73], [-8.91, 1.54, 14.73], [-8.91, 4.11, 14.73], [-8.91, 0.0, 16.51], [0.0, 1.04, 16.51], [0.0, 3.61, 16.51], [0.0, 2.58, 18.29], [-8.91, 1.54, 18.29], [-8.91, 4.11, 18.29], [-8.91, 0.0, 20.08], [0.0, 1.04, 20.08], [0.0, 3.61, 20.08], [-10.69, 2.52, 21.8], [-8.89, 1.59, 21.74], [-8.92, 4.16, 21.88], [-8.92, 4.82, 23.9], [-10.66, 0.87, 23.59], [-0.04, 3.48, 23.65], [-10.68, 2.22, 25.23], [-9.01, 1.01, 25.54], [-8.88, 3.49, 25.42], [-7.57, 4.38, 46.32], [-10.25, 0.42, 46.32], [-0.72, 4.47, 45.33], [-8.74, 0.32, 45.32], [-6.9, 0.47, 44.28], [-9.57, 4.32, 44.28], [-8.94, 1.8, 44.02], [-0.92, 3.0, 44.02], [-7.31, 1.77, 42.95], [-9.98, 3.03, 42.95], [-8.28, 3.01, 41.94], [-0.26, 1.79, 41.93], [-10.31, 4.36, 41.57], [-7.63, 0.44, 41.57], [-8.63, 4.28, 40.55], [-0.61, 0.52, 40.56], [-9.62, 0.42, 39.54], [-1.6, 4.39, 39.53], [-0.91, 1.8, 39.15], [-8.93, 2.99, 39.16], [-9.92, 1.7, 38.14], [-7.24, 3.1, 38.14], [-0.21, 3.0, 37.12], [-8.23, 1.81, 37.11], [-7.54, 4.37, 36.74], [-10.21, 0.41, 36.75], [-0.51, 4.28, 35.72], [-8.53, 0.52, 35.72], [-1.49, 0.42, 34.7], [-9.52, 4.39, 34.69], [-8.83, 1.8, 34.32], [-0.8, 2.99, 34.33], [-7.14, 1.7, 33.3], [-9.81, 3.1, 33.31], [-8.12, 3.09, 32.32], [-0.1, 1.73, 32.29], [-10.21, 4.36, 31.79], [-7.55, 0.46, 31.88], [-8.54, 4.32, 30.9], [-0.48, 0.55, 30.79], [-9.58, 0.22, 29.56], [-1.58, 4.59, 29.51], [-0.55, 2.06, 29.7], [-8.63, 2.81, 29.74], [-9.38, 1.76, 28.49], [-6.77, 3.09, 28.75], [-10.68, 2.56, 27.41], [-7.75, 2.04, 27.55], [-2.22, 4.38, 46.32], [-4.9, 0.42, 46.32], [-6.07, 4.47, 45.33], [-3.39, 0.32, 45.32], [-1.55, 0.47, 44.28], [-4.22, 4.32, 44.28], [-3.6, 1.8, 44.02], [-6.27, 3.0, 44.02], [-1.96, 1.77, 42.95], [-4.63, 3.03, 42.95], [-2.94, 3.01, 41.94], [-5.61, 1.79, 41.93], [-4.96, 4.36, 41.57], [-2.28, 0.44, 41.57], [-3.29, 4.28, 40.55], [-5.96, 0.52, 40.56], [-4.27, 0.42, 39.54], [-6.95, 4.39, 39.53], [-6.26, 1.8, 39.15], [-3.58, 2.99, 39.16], [-4.57, 1.7, 38.14], [-1.9, 3.1, 38.14], [-5.55, 3.0, 37.12], [-2.89, 1.81, 37.11], [-2.2, 4.37, 36.74], [-4.86, 0.41, 36.75], [-5.86, 4.28, 35.72], [-3.18, 0.52, 35.72], [-6.84, 0.42, 34.7], [-4.17, 4.39, 34.69], [-3.48, 1.8, 34.32], [-6.15, 2.99, 34.33], [-1.79, 1.7, 33.3], [-4.47, 3.1, 33.31], [-2.74, 3.11, 32.37], [-5.41, 1.64, 32.4], [-4.84, 4.24, 31.81], [-2.15, 0.47, 31.76], [-3.11, 4.29, 30.85], [-5.81, 0.46, 30.96], [-4.26, 0.18, 29.71], [-6.97, 4.69, 29.7], [-5.92, 2.02, 29.91], [-3.11, 2.69, 29.85], [-4.22, 1.85, 28.73], [-1.52, 2.97, 28.47], [-5.2, 3.18, 27.91], [-2.85, 2.0, 27.51]], "relaxed_positions_A": [[-7.13, 2.05, 7.78], [-5.35, 0.91, 7.44], [-5.35, 3.34, 7.51], [-5.35, 4.68, 9.05], [-7.13, 0.69, 9.29], [-7.13, 3.31, 9.34], [-7.13, 2.52, 11.27], [-5.35, 1.57, 11.26], [-5.35, 4.14, 11.11], [-5.35, 0.0, 12.95], [-7.13, 1.04, 12.95], [-7.13, 3.61, 12.95], [-7.13, 2.58, 14.73], [-5.35, 1.54, 14.73], [-5.35, 4.11, 14.73], [-5.35, 0.0, 16.51], [-7.13, 1.04, 16.51], [-7.13, 3.61, 16.51], [-7.13, 2.58, 18.29], [-5.35, 1.54, 18.29], [-5.35, 4.11, 18.29], [-5.35, 0.0, 20.08], [-7.13, 1.04, 20.08], [-7.13, 3.61, 20.08], [-7.13, 2.52, 21.78], [-5.35, 1.62, 21.69], [-5.2, 4.17, 21.96], [-5.34, 4.86, 23.94], [-7.11, 0.87, 23.67], [-7.15, 3.47, 23.61], [-7.14, 2.16, 25.3], [-5.38, 0.97, 25.65], [-5.41, 3.43, 25.32], [-3.56, 2.05, 7.78], [-1.78, 0.91, 7.44], [-1.78, 3.34, 7.51], [-1.78, 4.68, 9.05], [-3.56, 0.69, 9.29], [-3.57, 3.31, 9.34], [-3.56, 2.52, 11.27], [-1.78, 1.57, 11.26], [-1.78, 4.14, 11.11], [-1.78, 0.0, 12.95], [-3.56, 1.04, 12.95], [-3.56, 3.61, 12.95], [-3.56, 2.58, 14.73], [-1.78, 1.54, 14.73], [-1.78, 4.11, 14.73], [-1.78, 0.0, 16.51], [-3.56, 1.04, 16.51], [-3.56, 3.61, 16.51], [-3.56, 2.58, 18.29], [-1.78, 1.54, 18.29], [-1.78, 4.11, 18.29], [-1.78, 0.0, 20.08], [-3.56, 1.04, 20.08], [-3.56, 3.61, 20.08], [-3.61, 2.63, 21.9], [-1.81, 1.51, 21.96], [-1.79, 4.09, 21.81], [-1.82, 5.24, 23.53], [-3.74, 1.07, 23.66], [-3.31, 3.65, 23.87], [-3.68, 2.24, 25.48], [-1.72, 1.4, 25.15], [-2.43, 3.68, 26.71], [-0.0, 2.05, 7.78], [-8.91, 0.91, 7.44], [-8.91, 3.34, 7.51], [-8.91, 4.68, 9.05], [-10.69, 0.69, 9.29], [-0.0, 3.31, 9.34], [-10.69, 2.52, 11.27], [-8.91, 1.57, 11.26], [-8.91, 4.14, 11.11], [-8.91, 0.0, 12.95], [0.0, 1.04, 12.95], [0.0, 3.61, 12.95], [0.0, 2.58, 14.73], [-8.91, 1.54, 14.73], [-8.91, 4.11, 14.73], [-8.91, 0.0, 16.51], [0.0, 1.04, 16.51], [0.0, 3.61, 16.51], [0.0, 2.58, 18.29], [-8.91, 1.54, 18.29], [-8.91, 4.11, 18.29], [-8.91, 0.0, 20.08], [0.0, 1.04, 20.08], [0.0, 3.61, 20.08], [-10.66, 2.57, 21.84], [-8.89, 1.6, 21.68], [-9.03, 4.12, 21.9], [-8.88, 4.79, 23.86], [-10.54, 0.98, 23.47], [-0.21, 3.63, 23.8], [-10.51, 2.18, 25.21], [-8.95, 0.93, 25.46], [-8.85, 3.45, 25.38], [-7.6, 4.11, 46.27], [-10.27, 0.16, 46.26], [-0.74, 4.21, 45.27], [-8.76, 0.06, 45.27], [-6.92, 0.2, 44.22], [-9.6, 4.06, 44.23], [-8.97, 1.53, 43.97], [-0.95, 2.73, 43.97], [-7.33, 1.5, 42.9], [-10.01, 2.76, 42.9], [-8.31, 2.74, 41.89], [-0.29, 1.52, 41.88], [-10.33, 4.09, 41.52], [-7.66, 0.17, 41.52], [-8.66, 4.01, 40.5], [-0.64, 0.25, 40.51], [-9.64, 0.16, 39.49], [-1.63, 4.12, 39.48], [-0.94, 1.53, 39.1], [-8.95, 2.72, 39.11], [-9.94, 1.43, 38.09], [-7.27, 2.83, 38.09], [-0.23, 2.73, 37.07], [-8.26, 1.54, 37.06], [-7.57, 4.11, 36.69], [-10.24, 0.15, 36.7], [-0.53, 4.01, 35.67], [-8.55, 0.25, 35.67], [-1.52, 0.16, 34.65], [-9.54, 4.12, 34.64], [-8.85, 1.53, 34.27], [-0.83, 2.72, 34.28], [-7.17, 1.43, 33.25], [-9.84, 2.83, 33.25], [-8.12, 2.82, 32.3], [-0.13, 1.51, 32.26], [-10.19, 4.14, 31.78], [-7.54, 0.18, 31.86], [-8.56, 4.06, 30.88], [-0.51, 0.34, 30.66], [-9.56, -0.03, 29.51], [-1.56, 4.31, 29.57], [-0.52, 1.79, 29.58], [-8.62, 2.54, 29.76], [-9.54, 1.59, 28.57], [-6.77, 2.81, 28.7], [-10.77, 2.36, 27.28], [-7.87, 1.98, 27.47], [-2.25, 4.11, 46.27], [-4.92, 0.16, 46.26], [-6.09, 4.21, 45.27], [-3.42, 0.06, 45.27], [-1.58, 0.2, 44.22], [-4.25, 4.06, 44.23], [-3.62, 1.53, 43.97], [-6.29, 2.73, 43.97], [-1.99, 1.5, 42.9], [-4.66, 2.76, 42.9], [-2.96, 2.74, 41.89], [-5.64, 1.52, 41.88], [-4.99, 4.09, 41.52], [-2.31, 0.17, 41.52], [-3.31, 4.01, 40.5], [-5.98, 0.25, 40.51], [-4.29, 0.16, 39.49], [-6.97, 4.12, 39.48], [-6.28, 1.53, 39.1], [-3.6, 2.72, 39.11], [-4.6, 1.43, 38.09], [-1.92, 2.83, 38.09], [-5.58, 2.73, 37.07], [-2.91, 1.54, 37.06], [-2.22, 4.11, 36.69], [-4.89, 0.15, 36.7], [-5.88, 4.01, 35.67], [-3.21, 0.25, 35.67], [-6.86, 0.16, 34.65], [-4.2, 4.12, 34.64], [-3.51, 1.53, 34.27], [-6.17, 2.72, 34.28], [-1.82, 1.43, 33.25], [-4.49, 2.83, 33.25], [-2.77, 2.8, 32.28], [-5.44, 1.39, 32.36], [-4.84, 3.98, 31.81], [-2.17, 0.21, 31.76], [-3.04, 4.0, 30.8], [-5.81, 0.17, 30.93], [-4.26, -0.13, 29.71], [-6.95, 4.39, 29.68], [-5.95, 1.69, 29.83], [-3.16, 2.48, 29.62], [-4.25, 1.46, 28.66], [-1.79, 2.85, 28.08], [-5.24, 2.79, 27.75], [-2.97, 1.36, 27.4]], "largest_force_eV_per_A": 0.057}, "notes_on_the_results": {"warnings": ["The joined cell has rearranged, moving an atom of O in HfO₂ by 1.5 Å, and another search could end elsewhere.", "The crystals have begun to react or mix, and the values include that. These atoms have lost at least half of their shortest bonds to their own crystal, and are bonded to the other: 1 O of HfO₂ (from Hf to Ti)."]}, "run_times": ["structure search with the learned potential PET-MAD and D3 (195 atoms): 272 s on 16 vCPUs (Intel Xeon).", "r²SCAN+rVV10 potentials and edges of a bulk crystal in our DFT code, 2 runs (6 atoms): 4 to 7 s each on 16 vCPUs (AMD EPYC, Intel Xeon).", "HSE06 band edges of a bulk crystal in our DFT code, 2 runs (6 atoms): 7 to 8 s each on 16 vCPUs (AMD EPYC).", "r²SCAN+rVV10 relaxation of a slab in our DFT code, 3 runs (96 to 195 atoms): 84 to 2,029 s each on 16 vCPUs (AMD EPYC).", "r²SCAN+rVV10 single point of a slab in our DFT code, 3 runs (96 to 195 atoms): 25 to 208 s each on 16 vCPUs (AMD EPYC, Intel Xeon)."]}